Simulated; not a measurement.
{"subject": "Diffusion of Si along the coincidence interface of Cu(111) with bcc Ta(110)", "series": ["Solutes and the host's own atoms diffusing along the coincidence interface of Cu(111) with bcc Ta(110), in which the moving element changes", "Diffusion of Si along interfaces of Cu (fcc), in which the liner or cap changes"], "method": "Plane-wave PAW r²SCAN, at a cutoff of 450 eV, with no spin–orbit coupling, zero-point energy, tunnelling or entropy. The periodic cell has 138 sites and one defect, 8.8 Å from its images. Its size is fixed, as are the atoms at its second interface, 14.7 Å away through the Cu and 9.3 Å on the other side. The perfect crystal's cell has 108 sites, and meshes that are about as dense. A learned potential proposed the defect's forms and the hops between them, some of several atoms at once, from 4.5 Å into the Cu, where heights are negative, to 1.0 Å beyond the interface. The guest wasn't tried on the sites of the Ta or inside that, where it may lie lower. An optimiser of ours then relaxed on r²SCAN's forces the forms that might be lowest, and the forms and saddles of the lowest routes, aiming at 0.03 eV/Å, on 5 k-points and with a Gaussian smearing of 0.25 eV. Those runs had no spin. It passed by those of the host's hops that the potential, corrected by the case's DFT results, put about 0.3 eV or more under their route's top. Hops in which atoms pass from site to site in a ring round the cell were left out. Each relaxed hop was traced from end to end, in steps that move no atom by more than about 1 Å, so a short one may have no points but its ends and its top. No frequencies were calculated. Each energy is a single point on 31 k-points, with a search for lower electronic states, extrapolated from a smearing of 0.15 eV. There the program solves a few k-points and interpolates to the rest, and the search's trials take a coarser mesh. The other methods are such single points on r²SCAN's deciding structures, on 31 k-points, scaled to their own volume of Cu: PBEsol (360 eV, lengths × 0.9964) and RPBE (360 eV, lengths × 1.0269). Lengths, charges and moments are r²SCAN's. A route is a chain of hops that carries Si on without end, at least partly along the named direction, and its migration barrier is its highest point over that defect's lowest form. A guest and its vacancy or extra atom travel together, within about half the cell's width, so routes on which they part are left out. Each activation energy counts from the lowest state in its own cell, so where the interface binds the mover it can have a higher one than the crystal and still carry more. An activation energy adds the cost of forming that defect from the lowest state of Si in the same cell, with the host's atoms taken from or given to the perfect crystal.", "known_errors": "In random cases without a gap, a second search, twice as hard and on another potential, changed the easiest direction's value by 0.03 eV on average (2% of the mean value), and by over 0.1 eV in 4 of 32, and the other direction's by 0.02 eV on average (1% of the mean value), and by over 0.1 eV in 3 of 32. In tests, mostly of metals' grain boundaries, a new search in a cell of about twice the area changed the easiest direction's value by 0.15 eV on average (8% of the mean value), and by over 0.1 eV in 7 of 12, and the other direction's by 0.13 eV on average (6% of the mean value), and by over 0.1 eV in 3 of 11. One ordered boundary or interface at 0 K isn't a real one, which is more disordered and has many routes.", "lab_check": "This sort missed its lab check, of activation energies along wires' interfaces. Differences between liners or caps were off by 0.39 eV, or 128% of their measured size. Real liners and caps are often amorphous, and ours are crystals.", "clean_interface": {"method": "r²SCAN", "surface_cells_of_wire_and_partner": [14, 10], "angle_between_their_shortest_lattice_vectors_deg": 10.2, "wire_strain_percent": 0, "partner_principal_strains_percent": [3.1, -2.7], "wire_thickness_A": 14.7, "partner_thickness_A": 9.2, "wire_atoms_in_a_full_layer": 14, "wire_atoms_added_at_the_interface": 0, "wires_outer_layers": [{"atoms": 14, "spacing_from_the_partners_first_layer_A": 2.31}], "pairs_across_the_interface": {"Cu-Ta": {"shortest_A": 2.53, "within_3.62_A": {"pairs_per_nm2": 58.1, "mean_A": 2.99}}}, "work_of_separation_J_m2": 3.49, "work_of_parting_one_layer_within_the_wire_J_m2": 3.08, "found_by": "learned potentials' searches over translations and the number of the wire's atoms, with the lowest forms relaxed in r²SCAN. The orientation and termination were chosen, and the interface was kept sharp."}, "doubts": ["Some of these results are doubtful; see the notes after them."], "in_the_perfect_crystal": [{"defect": "Si on a site", "searched": {"PET-MAD": {"starts": 5, "forms": 1}, "r²SCAN": {"forms": 1}}, "forms": [{"form": "A", "Si": {"neighbours_A": {"Cu": [2.52, 2.52, 2.52, 2.52, 2.52, 2.52, 2.52, 2.52, 2.52, 2.52, 2.52, 2.52]}, "next_atom_beyond_those_A": 3.6, "Voronoi_volume_A3": 11.3, "from_the_nearest_Cu_site_A": 0.0, "Bader_charge_e": 0.1}, "over_the_lowest_form_eV": {"r²SCAN": 0.0}}], "lowest_form_over_the_lowest_state_of_Si_here_eV": {"r²SCAN": 0.0, "PBEsol": 0.0, "RPBE": 0.0}}, {"defect": "Si in place of Cu, with one Cu vacancy", "searched": {"PET-MAD": {"starts": 20, "forms": 6, "paths": 10}, "r²SCAN": {"forms": 3, "paths": 2}}, "forms": [{"form": "A", "Si": {"neighbours_A": {"Cu": [2.48, 2.48, 2.48, 2.48, 2.51, 2.52, 2.52, 2.52, 2.52, 2.52, 2.53]}, "next_atom_beyond_those_A": 3.58, "Voronoi_volume_A3": 11.9, "from_the_nearest_Cu_site_A": 0.01, "Bader_charge_e": 0.11}, "emptiest_Cu_site_before_it_was_emptied": {"neighbours_A": {"Cu": [2.53, 2.53, 2.53, 2.53, 2.53, 2.53, 2.53, 2.53, 2.53, 2.53, 2.53, 2.53]}, "next_atom_beyond_those_A": 3.58, "Voronoi_volume_A3": 11.4}, "nearest_atom_to_that_site_now_A": 2.47, "Si_to_that_A": 2.52, "over_the_lowest_form_eV": {"r²SCAN": 0.0}}, {"form": "B", "Si": {"neighbours_A": {"Cu": [2.5, 2.5, 2.5, 2.5, 2.51, 2.51, 2.52, 2.52, 2.53, 2.53, 2.53, 2.53]}, "next_atom_beyond_those_A": 3.6, "Voronoi_volume_A3": 11.3, "from_the_nearest_Cu_site_A": 0.03, "Bader_charge_e": 0.09}, "emptiest_Cu_site_before_it_was_emptied": {"neighbours_A": {"Cu": [2.53, 2.53, 2.53, 2.53, 2.53, 2.53, 2.53, 2.53, 2.53, 2.53, 2.53, 2.53]}, "next_atom_beyond_those_A": 3.58, "Voronoi_volume_A3": 11.4}, "nearest_atom_to_that_site_now_A": 2.49, "Si_to_that_A": 3.54, "over_the_lowest_form_eV": {"r²SCAN": 0.04}}], "lowest_form_over_the_lowest_state_of_Si_here_eV": {"r²SCAN": 1.04, "PBEsol": 1.14, "RPBE": 0.91}, "main_hops": [{"hop": 1, "between_forms": ["A", "A"], "atoms_that_move_A": [["Cu", 2.42]], "Cu_at_the_top": {"neighbours_A": {"Si": [2.29], "Cu": [2.33, 2.35, 2.36, 2.67, 2.67, 2.76, 2.76]}, "next_atom_beyond_those_A": 3.26, "Voronoi_volume_A3": 14.3, "Bader_charge_e": 0.02}, "top_over_its_two_ends_eV": {"r²SCAN": [0.69, 0.69]}, "top_over_the_lowest_form_eV": {"r²SCAN": 0.69}}, {"hop": 2, "between_forms": ["A", "A"], "atoms_that_move_A": [["Si", 2.52]], "Si_at_the_top": {"neighbours_A": {"Cu": [2.28, 2.29, 2.29, 2.29, 2.72, 2.72, 2.72, 2.73]}, "next_atom_beyond_those_A": 3.33, "Voronoi_volume_A3": 14.1, "Bader_charge_e": 0.31}, "top_over_its_two_ends_eV": {"r²SCAN": [0.77, 0.77]}, "top_over_the_lowest_form_eV": {"r²SCAN": 0.77}}], "lowest_route_in_any_direction": {"hops_in_a_repeat": 4, "repeat_A": 2.53, "highest_hop": 2, "migration_barrier_eV": {"r²SCAN": 0.77, "PBEsol": 0.73, "RPBE": 0.65}}}, {"defect": "Si as an interstitial, or on a site beside an interstitial Cu atom", "not_calculated": "The learned potential put this defect's forms, and any routes that it found, over 1 eV above another's."}], "at_the_interface": [{"defect": "Si on a site", "searched": {"PET-MAD": {"starts": 44, "forms": 28}, "r²SCAN": {"forms": 7}}, "forms": [{"form": "A", "Si": {"height_A": -1.02, "neighbours_A": {"Cu": [2.42, 2.44, 2.46, 2.46, 2.5, 2.6, 2.66, 2.77, 2.87], "Ta": [2.69, 2.79, 2.99]}, "next_atom_beyond_those_A": 3.57, "Voronoi_volume_A3": 12.7, "from_the_nearest_Cu_site_A": 0.04, "Bader_charge_e": -0.26}, "over_the_lowest_form_eV": {"r²SCAN": 0.0}}, {"form": "B", "Si": {"height_A": -1.01, "neighbours_A": {"Cu": [2.42, 2.43, 2.45, 2.48, 2.55, 2.59, 2.64, 2.78, 2.9], "Ta": [2.68, 2.8, 2.98]}, "next_atom_beyond_those_A": 3.5, "Voronoi_volume_A3": 12.8, "from_the_nearest_Cu_site_A": 0.06, "Bader_charge_e": -0.27}, "over_the_lowest_form_eV": {"r²SCAN": 0.02}}, {"form": "C", "Si": {"height_A": -0.98, "neighbours_A": {"Cu": [2.41, 2.44, 2.52, 2.53, 2.56, 2.63, 2.72, 2.72, 2.9], "Ta": [2.63, 2.93, 2.98]}, "next_atom_beyond_those_A": 3.23, "Voronoi_volume_A3": 13.1, "from_the_nearest_Cu_site_A": 0.09, "Bader_charge_e": -0.29}, "over_the_lowest_form_eV": {"r²SCAN": 0.07}}], "lowest_form_over_the_lowest_state_of_Si_here_eV": {"r²SCAN": 0.0, "PBEsol": 0.0, "RPBE": 0.0}}, {"defect": "Si in place of Cu, with one Cu vacancy", "searched": {"PET-MAD": {"starts": 292, "forms": 236, "paths": 368}, "r²SCAN": {"forms": 29, "paths": 7, "further_tops_looked_at": 25}}, "forms": [{"form": "A", "Si": {"height_A": -0.97, "neighbours_A": {"Cu": [2.38, 2.42, 2.47, 2.49, 2.55, 2.56, 2.84, 2.9], "Ta": [2.61, 2.87, 3.04, 3.06]}, "next_atom_beyond_those_A": 3.43, "Voronoi_volume_A3": 13.2, "from_the_nearest_Cu_site_A": 0.17, "Bader_charge_e": -0.31}, "emptiest_Cu_site_before_it_was_emptied": {"height_A": -1.41, "neighbours_A": {"Cu": [2.41, 2.42, 2.43, 2.45, 2.46, 2.49, 2.5, 2.53, 2.62], "Ta": [2.53]}, "next_atom_beyond_those_A": 3.44, "Voronoi_volume_A3": 11.8}, "nearest_atom_to_that_site_now_A": 2.23, "Si_to_that_A": 2.73, "over_the_lowest_form_eV": {"r²SCAN": 0.0}}, {"form": "B", "Si": {"height_A": -0.98, "neighbours_A": {"Cu": [2.36, 2.44, 2.46, 2.51, 2.54, 2.55, 2.85, 2.87], "Ta": [2.6, 2.9, 2.98]}, "next_atom_beyond_those_A": 3.15, "Voronoi_volume_A3": 13.2, "from_the_nearest_Cu_site_A": 0.29, "Bader_charge_e": -0.29}, "emptiest_Cu_site_before_it_was_emptied": {"height_A": -1.41, "neighbours_A": {"Cu": [2.42, 2.44, 2.44, 2.45, 2.47, 2.48, 2.49, 2.5, 2.63], "Ta": [2.54]}, "next_atom_beyond_those_A": 3.35, "Voronoi_volume_A3": 11.9}, "nearest_atom_to_that_site_now_A": 2.01, "Si_to_that_A": 2.33, "over_the_lowest_form_eV": {"r²SCAN": 0.03}}, {"form": "C", "Si": {"height_A": -0.99, "neighbours_A": {"Cu": [2.38, 2.43, 2.48, 2.48, 2.59, 2.64, 2.72, 2.94], "Ta": [2.6, 2.89, 3.04, 3.1]}, "next_atom_beyond_those_A": 3.51, "Voronoi_volume_A3": 13.4, "from_the_nearest_Cu_site_A": 0.12, "Bader_charge_e": -0.31}, "emptiest_Cu_site_before_it_was_emptied": {"height_A": -1.41, "neighbours_A": {"Cu": [2.42, 2.44, 2.44, 2.45, 2.47, 2.48, 2.49, 2.5, 2.63], "Ta": [2.54]}, "next_atom_beyond_those_A": 3.35, "Voronoi_volume_A3": 11.9}, "nearest_atom_to_that_site_now_A": 2.18, "Si_to_that_A": 2.73, "over_the_lowest_form_eV": {"r²SCAN": 0.05}}, {"form": "D", "Si": {"height_A": -1.23, "neighbours_A": {"Cu": [2.34, 2.39, 2.42, 2.43, 2.49, 2.53, 2.56, 2.68, 2.88], "Ta": [2.7, 2.73]}, "next_atom_beyond_those_A": 3.48, "Voronoi_volume_A3": 12.2, "from_the_nearest_Cu_site_A": 0.12, "Bader_charge_e": -0.14}, "emptiest_Cu_site_before_it_was_emptied": {"height_A": -1.41, "neighbours_A": {"Cu": [2.41, 2.42, 2.43, 2.45, 2.46, 2.49, 2.5, 2.53, 2.62], "Ta": [2.53]}, "next_atom_beyond_those_A": 3.44, "Voronoi_volume_A3": 11.8}, "nearest_atom_to_that_site_now_A": 2.27, "Si_to_that_A": 4.21, "over_the_lowest_form_eV": {"r²SCAN": 0.28}}], "lowest_form_over_the_lowest_state_of_Si_here_eV": {"r²SCAN": 0.34, "PBEsol": 0.44, "RPBE": 0.43}, "main_hops": [{"hop": 1, "between_forms": ["A", "one that isn't listed"], "atoms_that_move_A": [["Si", 2.49], ["Cu", 2.42]], "Si_at_the_top": {"height_A": -1.23, "neighbours_A": {"Cu": [2.28, 2.34, 2.35, 2.39, 2.41, 2.46, 2.61, 2.63], "Ta": [2.64, 2.77]}, "next_atom_beyond_those_A": 3.42, "Voronoi_volume_A3": 11.7, "Bader_charge_e": -0.1}, "top_over_the_lowest_form_eV": {"r²SCAN": 1.12}}, {"hop": 2, "between_forms": ["one that isn't listed", "one that isn't listed"], "atoms_that_move_A": [["Si", 2.55], ["Cu", 2.12]], "Si_at_the_top": {"height_A": -1.59, "neighbours_A": {"Cu": [2.29, 2.3, 2.35, 2.38, 2.41, 2.46, 2.48, 2.49], "Ta": [2.55]}, "next_atom_beyond_those_A": 3.12, "Voronoi_volume_A3": 11.4, "Bader_charge_e": 0.02}, "top_over_the_lowest_form_eV": {"r²SCAN": 1.13}}, {"hop": 3, "between_forms": ["D", "B"], "atoms_that_move_A": [["Si", 2.6], ["Cu", 2.49], ["Cu", 2.09]], "Si_at_the_top": {"height_A": -1.26, "neighbours_A": {"Cu": [2.24, 2.33, 2.39, 2.5, 2.58, 2.6], "Ta": [2.62, 2.88]}, "next_atom_beyond_those_A": 3.17, "Voronoi_volume_A3": 14.0, "Bader_charge_e": -0.11}, "top_over_its_two_ends_eV": {"r²SCAN": [0.88, 1.12]}, "top_over_the_lowest_form_eV": {"r²SCAN": 1.15}}], "lowest_route_along_[-101]": {"highest_hop": 3, "migration_barrier_eV": {"r²SCAN": 1.15, "PBEsol": 1.07, "RPBE": 0.9}}, "lowest_route_along_[1-21]": {"highest_hop": 3, "migration_barrier_eV": {"r²SCAN": 1.15, "PBEsol": 1.07, "RPBE": 0.9}}}, {"defect": "Si as an interstitial, or on a site beside an interstitial Cu atom", "searched": {"PET-MAD": {"starts": 317, "forms": 115, "paths": 895}, "r²SCAN": {"forms": 15, "paths": 5, "further_tops_looked_at": 36}}, "forms": [{"form": "A", "Si": {"height_A": 0.38, "neighbours_A": {"Cu": [2.27, 2.3, 2.39], "Ta": [2.38, 2.41, 2.5, 2.54]}, "next_atom_beyond_those_A": 2.87, "Voronoi_volume_A3": 12.4, "from_the_nearest_Cu_site_A": 2.02, "Bader_charge_e": -0.77}, "over_the_lowest_form_eV": {"r²SCAN": 0.0}}, {"form": "B", "Si": {"height_A": 0.37, "neighbours_A": {"Cu": [2.23, 2.31, 2.49, 2.94], "Ta": [2.39, 2.41, 2.51, 2.55, 2.88]}, "next_atom_beyond_those_A": 3.47, "Voronoi_volume_A3": 12.5, "from_the_nearest_Cu_site_A": 1.7, "Bader_charge_e": -0.75}, "host_atoms_well_off_their_sites": 1, "over_the_lowest_form_eV": {"r²SCAN": 0.04}}, {"form": "C", "Si": {"height_A": -0.34, "neighbours_A": {"Cu": [2.11, 2.14, 2.27, 2.35], "Ta": [2.44, 2.52, 2.65]}, "next_atom_beyond_those_A": 2.74, "Voronoi_volume_A3": 11.1, "from_the_nearest_Cu_site_A": 1.26, "Bader_charge_e": -0.23}, "host_atoms_well_off_their_sites": 1, "over_the_lowest_form_eV": {"r²SCAN": 0.04}}], "lowest_form_over_the_lowest_state_of_Si_here_eV": {"r²SCAN": 1.6, "PBEsol": 1.54, "RPBE": 0.76}, "main_hops": [{"hop": 1, "between_forms": ["one that isn't listed", "one that isn't listed"], "atoms_that_move_A": [["Si", 3.1], ["Cu", 1.17], ["Cu", 0.98]], "Si_at_the_top": {"height_A": -0.84, "neighbours_A": {"Cu": [2.14, 2.19, 2.19, 2.51, 2.54, 2.56], "Ta": [2.52, 2.62]}, "next_atom_beyond_those_A": 3.1, "Voronoi_volume_A3": 11.9, "Bader_charge_e": 0.11}, "top_over_the_lowest_form_eV": {"r²SCAN": 0.73}}, {"hop": 2, "between_forms": ["one that isn't listed", "one that isn't listed"], "atoms_that_move_A": [["Si", 1.95], ["Cu", 1.56], ["Cu", 1.07]], "Si_at_the_top": {"height_A": -1.2, "neighbours_A": {"Cu": [2.15, 2.15, 2.29, 2.35, 2.47, 2.54]}, "next_atom_beyond_those_A": 2.72, "Voronoi_volume_A3": 11.6, "Bader_charge_e": 0.26}, "top_over_the_lowest_form_eV": {"r²SCAN": 0.75}}, {"hop": 3, "between_forms": ["A", "B"], "atoms_that_move_A": [["Si", 2.75]], "Si_at_the_top": {"height_A": -0.66, "neighbours_A": {"Cu": [2.12, 2.17, 2.2, 2.46, 2.59], "Ta": [2.47, 2.48]}, "next_atom_beyond_those_A": 2.9, "Voronoi_volume_A3": 11.9, "Bader_charge_e": 0.08}, "top_over_its_two_ends_eV": {"r²SCAN": [0.79, 0.75]}, "top_over_the_lowest_form_eV": {"r²SCAN": 0.79}}], "lowest_route_along_[-101]": {"hops_in_a_repeat": 7, "repeat_A": {"[-101]": 2.53, "[1-21]": 8.76}, "highest_hop": 3, "migration_barrier_eV": {"r²SCAN": 0.79, "PBEsol": 0.83, "RPBE": 0.97}}, "lowest_route_along_[1-21]": {"hops_in_a_repeat": 7, "repeat_A": {"[-101]": 2.53, "[1-21]": 8.76}, "highest_hop": 3, "migration_barrier_eV": {"r²SCAN": 0.79, "PBEsol": 0.83, "RPBE": 0.97}}}], "result": {"in the perfect crystal": {"carried_in_r²SCAN_by": "Si in place of Cu, with one Cu vacancy", "activation_energy_eV": {"r²SCAN": 1.82, "PBEsol": 1.87, "RPBE": 1.56}}, "along [-101]": {"carried_in_r²SCAN_by": "Si in place of Cu, with one Cu vacancy", "activation_energy_eV": {"r²SCAN": 1.49, "PBEsol": 1.52, "RPBE": 1.32}}, "along [1-21]": {"carried_in_r²SCAN_by": "Si in place of Cu, with one Cu vacancy", "activation_energy_eV": {"r²SCAN": 1.49, "PBEsol": 1.52, "RPBE": 1.32}}, "segregation_energy_eV_negative_if_bound": {"r²SCAN": -0.41, "PBEsol": -0.32, "RPBE": -0.38}, "easiest_top_over_the_lowest_state_in_the_perfect_crystal_eV": {"r²SCAN": 1.08, "PBEsol": 1.19, "RPBE": 0.95}, "easiest_direction_less_the_perfect_crystal_eV": {"r²SCAN": -0.32, "PBEsol": -0.35, "RPBE": -0.24}, "agreement": "The methods agree on the sign. In r²SCAN, PBEsol and RPBE the activation energy is lower along the interface. They span 0.11 eV, or 31% of the largest.", "with_the_segregation_energy_counted": {"about": "That difference plus the segregation energy is the change in the activation energy of the flux of Si, while it's dilute and in equilibrium with the perfect crystal. A strongly bound one soon fills its sites, and then gains less.", "easiest_direction_less_the_perfect_crystal_eV": {"r²SCAN": -0.73, "PBEsol": -0.68, "RPBE": -0.61}, "agreement": "The methods agree on the sign. In r²SCAN, PBEsol and RPBE that flux has a lower activation energy along the interface. They span 0.12 eV, or 16% of the largest."}, "log10_rates": {"about": "The common logarithm of (kT/h) exp(−E/kT), per second, with that activation energy as E. The prefactor is assumed, and entropies and correlation are left out, so it may be off by a few powers of ten.", "at_100_C": {"easiest direction": {"r²SCAN": -7.2, "PBEsol": -7.6, "RPBE": -4.9, "spread": 2.7}, "perfect crystal": {"r²SCAN": -11.7, "PBEsol": -12.4, "RPBE": -8.2, "spread": 4.2}}, "at_400_C": {"easiest direction": {"r²SCAN": 2.0, "PBEsol": 1.8, "RPBE": 3.3, "spread": 1.5}, "perfect crystal": {"r²SCAN": -0.5, "PBEsol": -0.9, "RPBE": 1.5, "spread": 2.4}}}}, "structures": {"of": "Si in place of Cu, with one Cu vacancy, at the interface, relaxed in r²SCAN", "cell_A": [[7.5846, 4.379, 0.0], [-2.5282, 8.7579, 0.0], [0.9129, 1.7468, 23.9855]], "interface_at_z_A": 11.99, "symbols": "Ta Ta Ta Ta Ta Ta Ta Ta Ta Ta Cu Cu Cu Cu Cu Cu Cu Cu Cu Cu Cu Cu Cu Cu Ta Ta Ta Ta Ta Ta Ta Ta Ta Ta Ta Ta Ta Ta Ta Ta Ta Ta Ta Ta Ta Ta Ta Ta Ta Ta Ta Ta Ta Ta Cu Cu Cu Cu Cu Cu Cu Cu Cu Cu Cu Cu Cu Cu Cu Cu Cu Cu Cu Cu Cu Cu Cu Cu Cu Cu Cu Cu Cu Cu Cu Cu Cu Cu Cu Cu Cu Cu Cu Cu Cu Cu Cu Cu Cu Cu Cu Cu Cu Cu Cu Cu Cu Cu Cu Cu Cu Cu Cu Cu Cu Cu Cu Cu Cu Cu Cu Cu Cu Cu Cu Cu Cu Cu Cu Cu Cu Cu Cu Cu Cu Cu Si", "lowest_form_A": [[3.62, 4.77, 20.0], [0.04, 10.9, 20.0], [2.33, 9.19, 20.1], [1.36, 6.51, 20.11], [0.34, 3.87, 20.05], [6.9, 5.65, 20.02], [3.34, 11.82, 20.03], [-0.98, 8.27, 20.04], [5.62, 10.02, 20.08], [4.63, 7.39, 20.05], [4.9, 8.84, 22.41], [6.29, 11.15, 22.4], [5.03, 13.2, 22.3], [6.22, 6.82, 22.32], [1.11, 6.77, 22.62], [0.08, 9.01, 22.3], [1.11, 2.26, 22.24], [7.39, 9.02, 22.46], [2.48, 8.84, 22.6], [1.38, 11.19, 22.22], [2.27, 4.45, 22.22], [3.82, 10.99, 22.42], [5.09, 4.63, 22.24], [3.55, 6.62, 22.31], [6.24, 7.89, 13.15], [5.22, 5.27, 13.09], [4.96, 12.24, 13.08], [3.98, 9.62, 13.18], [2.94, 6.98, 13.17], [1.89, 4.36, 13.15], [0.93, 1.73, 13.08], [1.65, 11.36, 12.86], [0.7, 8.7, 13.14], [-0.35, 6.1, 13.17], [0.3, 3.91, 15.44], [6.88, 5.66, 15.39], [-0.97, 8.29, 15.42], [5.6, 10.05, 15.46], [4.59, 7.41, 15.46], [3.59, 4.78, 15.39], [0.07, 10.91, 15.34], [3.31, 11.8, 15.35], [2.33, 9.18, 15.45], [1.32, 6.54, 15.46], [1.96, 4.34, 17.73], [0.95, 1.71, 17.71], [0.69, 8.72, 17.76], [-0.32, 6.09, 17.79], [6.25, 7.84, 17.76], [5.24, 5.21, 17.71], [1.7, 11.35, 17.7], [4.99, 12.23, 17.73], [3.97, 9.61, 17.78], [2.96, 6.98, 17.78], [5.34, 6.41, 0.51], [-1.0, 4.23, 0.6], [5.38, 10.83, 0.46], [6.62, 4.23, 0.4], [1.55, 4.21, 0.51], [0.28, 6.45, 0.62], [-0.94, 8.66, 0.38], [0.28, 2.04, 0.42], [2.83, 6.38, 0.56], [1.56, 8.64, 0.52], [2.84, 2.08, 0.35], [4.1, 8.6, 0.52], [2.83, 10.81, 0.43], [4.09, 4.24, 0.42], [6.65, 5.69, 2.52], [0.32, 3.49, 2.58], [-0.97, 5.69, 2.62], [5.39, 12.28, 2.5], [2.86, 3.51, 2.53], [1.57, 5.68, 2.61], [0.31, 7.91, 2.59], [1.61, 1.33, 2.49], [4.11, 5.67, 2.58], [2.83, 7.88, 2.59], [1.59, 10.09, 2.54], [5.35, 7.86, 2.6], [4.11, 10.07, 2.54], [5.39, 3.51, 2.5], [1.58, 7.15, 4.67], [2.86, 9.33, 4.63], [4.15, 2.78, 4.61], [2.86, 4.96, 4.64], [5.37, 9.32, 4.66], [4.14, 11.52, 4.59], [5.41, 4.96, 4.59], [4.1, 7.13, 4.65], [-0.94, 7.14, 4.65], [0.36, 0.58, 4.57], [6.66, 7.14, 4.62], [0.34, 9.35, 4.63], [1.63, 2.77, 4.61], [0.33, 4.95, 4.67], [2.86, 6.42, 6.75], [4.12, 8.57, 6.75], [2.89, 10.76, 6.68], [4.15, 4.24, 6.67], [6.67, 8.59, 6.72], [5.4, 10.76, 6.72], [6.69, 4.21, 6.62], [5.4, 6.41, 6.67], [0.35, 6.4, 6.74], [-0.92, 8.59, 6.69], [0.37, 2.04, 6.64], [1.61, 8.6, 6.75], [2.91, 2.04, 6.71], [1.63, 4.22, 6.71], [4.17, 5.71, 8.76], [5.47, 7.86, 8.79], [4.15, 9.99, 8.81], [2.9, 12.22, 8.64], [0.41, 3.47, 8.75], [-0.89, 5.66, 8.82], [5.37, 12.2, 8.75], [6.7, 5.66, 8.64], [1.64, 5.64, 8.85], [0.33, 7.86, 8.78], [1.61, 1.32, 8.71], [2.87, 7.85, 8.92], [1.66, 10.08, 8.85], [2.96, 3.51, 8.78], [5.48, 4.8, 10.63], [6.78, 6.99, 10.78], [5.48, 9.4, 10.95], [1.8, 2.84, 10.83], [0.36, 4.8, 10.9], [-1.01, 7.2, 10.86], [5.38, 13.65, 10.76], [3.09, 5.01, 10.93], [1.45, 7.0, 10.98], [0.25, 9.43, 10.76], [4.31, 7.23, 10.97], [3.78, 11.3, 10.88], [2.59, 9.13, 11.03]], "top_of_the_easiest_route_A": [[3.62, 4.77, 20.0], [0.04, 10.9, 20.0], [2.33, 9.19, 20.1], [1.36, 6.51, 20.11], [0.34, 3.87, 20.05], [6.9, 5.65, 20.02], [3.34, 11.82, 20.03], [-0.98, 8.27, 20.04], [5.62, 10.02, 20.08], [4.63, 7.39, 20.05], [4.9, 8.84, 22.41], [6.29, 11.15, 22.4], [5.03, 13.2, 22.3], [6.22, 6.82, 22.32], [1.11, 6.77, 22.62], [0.08, 9.01, 22.3], [1.11, 2.26, 22.24], [7.39, 9.02, 22.46], [2.48, 8.84, 22.6], [1.38, 11.19, 22.22], [2.27, 4.45, 22.22], [3.82, 10.99, 22.42], [5.09, 4.63, 22.24], [3.55, 6.62, 22.31], [6.12, 7.68, 13.13], [5.13, 5.01, 13.09], [4.85, 11.96, 13.03], [3.87, 9.39, 13.23], [2.9, 6.8, 13.18], [1.82, 4.2, 13.11], [0.87, 1.5, 12.89], [1.52, 11.13, 13.08], [0.61, 8.49, 13.19], [-0.43, 5.92, 13.19], [0.23, 3.77, 15.41], [6.84, 5.52, 15.34], [-1.04, 8.14, 15.42], [5.55, 9.9, 15.48], [4.56, 7.27, 15.45], [3.53, 4.64, 15.4], [-0.04, 10.77, 15.36], [3.26, 11.65, 15.39], [2.25, 9.02, 15.48], [1.25, 6.39, 15.47], [1.93, 4.28, 17.72], [0.92, 1.64, 17.69], [0.66, 8.65, 17.77], [-0.35, 6.02, 17.8], [6.23, 7.77, 17.76], [5.22, 5.15, 17.7], [1.66, 11.28, 17.72], [4.96, 12.17, 17.73], [3.94, 9.55, 17.79], [2.94, 6.91, 17.78], [5.38, 6.52, 0.52], [-0.96, 4.34, 0.62], [5.43, 10.94, 0.45], [6.67, 4.34, 0.4], [1.6, 4.32, 0.53], [0.32, 6.55, 0.62], [-0.89, 8.77, 0.36], [0.33, 2.15, 0.43], [2.88, 6.5, 0.58], [1.61, 8.75, 0.51], [2.89, 2.19, 0.33], [4.15, 8.71, 0.53], [2.89, 10.92, 0.43], [4.14, 4.35, 0.41], [6.75, 5.9, 2.52], [0.41, 3.69, 2.6], [-0.88, 5.89, 2.64], [5.49, 12.48, 2.49], [2.96, 3.71, 2.52], [1.65, 5.88, 2.62], [0.4, 8.1, 2.58], [1.71, 1.53, 2.47], [4.21, 5.88, 2.58], [2.92, 8.08, 2.6], [1.69, 10.29, 2.52], [5.44, 8.06, 2.64], [4.2, 10.27, 2.54], [5.49, 3.71, 2.5], [1.71, 7.43, 4.67], [3.01, 9.62, 4.65], [4.29, 3.06, 4.6], [3.0, 5.24, 4.63], [5.51, 9.61, 4.7], [4.28, 11.81, 4.59], [5.55, 5.25, 4.6], [4.25, 7.42, 4.68], [-0.8, 7.43, 4.65], [0.51, 0.88, 4.56], [6.8, 7.43, 4.66], [0.49, 9.64, 4.6], [1.76, 3.06, 4.6], [0.45, 5.23, 4.69], [3.04, 6.79, 6.72], [4.33, 8.96, 6.79], [3.08, 11.16, 6.71], [4.35, 4.61, 6.64], [6.84, 8.95, 6.79], [5.58, 11.14, 6.74], [6.9, 4.6, 6.62], [5.6, 6.78, 6.73], [0.5, 6.77, 6.75], [-0.72, 8.98, 6.67], [0.56, 2.41, 6.68], [1.79, 8.98, 6.73], [3.08, 2.41, 6.67], [1.81, 4.6, 6.68], [4.34, 6.17, 8.74], [5.68, 8.28, 8.97], [4.37, 10.5, 8.88], [3.18, 12.77, 8.67], [0.68, 3.95, 8.76], [-0.69, 6.09, 8.88], [5.67, 12.66, 8.71], [6.99, 6.14, 8.76], [1.86, 6.14, 8.78], [0.56, 8.3, 8.78], [1.86, 1.74, 8.75], [3.08, 8.35, 8.83], [1.82, 10.56, 8.79], [3.19, 3.97, 8.71], [5.65, 6.08, 10.77], [7.46, 7.61, 10.92], [5.62, 9.8, 11.05], [2.3, 3.2, 10.78], [0.72, 5.47, 10.87], [-0.84, 7.67, 10.97], [3.24, 5.45, 10.89], [1.74, 7.64, 10.87], [0.51, 9.76, 10.85], [4.18, 7.83, 11.0], [2.97, 9.94, 10.88], [2.35, 12.28, 10.84], [4.66, 13.21, 10.73]]}, "notes_on_the_results": {"doubts": ["For Si in place of Cu, with one Cu vacancy, at the interface: at its highest point in either direction the two sides have sheared by 0.7 Å, which one defect couldn't do to a wide interface, so that barrier may depend on the cell's width.", "For Si in place of Cu, with one Cu vacancy, at the interface: its highest hop along [-101] moves 3 atoms at once, by 7.2 Å in all, in a cell only 8.8 Å wide, so its barrier may depend on that width.", "For Si in place of Cu, with one Cu vacancy, at the interface: its highest hop along [1-21] moves 3 atoms at once, by 7.2 Å in all, in a cell only 8.8 Å wide, so its barrier may depend on that width."]}, "run_times": ["search for forms and paths on the learned potential PET-MAD, 28 runs (107 to 139 atoms): 2 to 3,763 s each on 8 vCPUs (AMD EPYC, Intel Xeon).", "search for forms and paths on the learned potential PET-MAD, 2 runs (137 to 139 atoms): 3,705 to 6,886 s each on 16 vCPUs (Intel Xeon).", "force constants on the learned potential PET-MAD, from which DFT's optimiser starts, 47 runs (137 to 139 atoms): 34 to 107 s each on 8 vCPUs (AMD EPYC, Intel Xeon).", "r²SCAN relaxations of forms, paths and saddles in the DFT code, 14 runs (107 to 139 atoms): 242 to 3,577 s each on 8 vCPUs (AMD EPYC, AMD EPYC 9755, Intel Xeon).", "r²SCAN relaxations of forms, paths and saddles in the DFT code, 59 runs (137 to 139 atoms): 10 to 274 s each on one H100.", "r²SCAN single point, with a search for lower electronic states, in the DFT code, 16 runs (137 to 139 atoms): 59 to 72 s each on one H100.", "PBEsol stresses of the perfect crystal, for its lattice, in the DFT code (1 atoms): 4 s on 16 vCPUs (AMD EPYC).", "PBEsol single point, with a search for lower electronic states, in the DFT code, 10 runs (137 to 139 atoms): 27 to 39 s each on one H100.", "RPBE stresses of the perfect crystal, for its lattice, in the DFT code (1 atoms): 5 s on 16 vCPUs (AMD EPYC).", "RPBE single point, with a search for lower electronic states, in the DFT code, 10 runs (137 to 139 atoms): 29 to 36 s each on one H100.", "r²SCAN single point, with a search for lower electronic states, in the DFT code, 6 runs (107 to 138 atoms): 30 to 64 s each on one H200.", "PBEsol single point, with a search for lower electronic states, in the DFT code (138 atoms): 25 s on one H200.", "RPBE single point, with a search for lower electronic states, in the DFT code (138 atoms): 27 s on one H200.", "PBEsol single point, with a search for lower electronic states, in the DFT code, 5 runs (107 to 108 atoms): 311 to 605 s each on 8 vCPUs (AMD EPYC, Intel Xeon).", "RPBE single point, with a search for lower electronic states, in the DFT code, 5 runs (107 to 108 atoms): 339 to 707 s each on 8 vCPUs (AMD EPYC, Intel Xeon).", "r²SCAN single point, with a search for lower electronic states, in the DFT code (108 atoms): 371 s on 16 vCPUs (AMD EPYC)."]}